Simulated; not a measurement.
{"material": "P-3m1 Sb₂Te(0001) on Pnma Sr₃GeO(010)", "family": "metals on semiconductors and insulators", "design": {"substrate": "Sr3GeO", "film": "Sb2Te", "fit": 1}, "method": "One abrupt interface between two stoichiometric slabs in vacuum, at 0 K, with the film strained to the substrate. Indices are on the axes of each space group's standard setting. Each crystal was relaxed beforehand in r²SCAN+rVV10 in VASP. The learned potential PET-MAD ranked its faces and endings, and with D3 chose the arrangement, and but for magnetic metals and some other magnets set the film's thinning and inner displacements and each slab's far face, which DFT holds as they are. r²SCAN+rVV10 in our DFT code (PAW, 480 eV, dipole correction) relaxed up to 6 Å on each side of the interface, and the same atoms of each slab alone, for up to three pairs of endings. The values are those of the pair with the highest work of separation less the cost of its two cuts, which is the potential's less what the bare slabs gain in DFT. Band edges are those of the unstrained bulk crystals in HSE06, plus any spin–orbit shift from r²SCAN in VASP, lined up by the atoms' potentials in each slab's middle, and followed to the interface along any field there.", "check_against_measurements": {"summary": "The barriers were compared with published measurements on 249 pairs, whatever face was measured and with a pair's two barriers related by its measured gap, and were 0.45 eV off for electrons and 0.53 for holes (root mean square), with the largest misses on wide gaps. Their differences between two substrates under one metal beat predicting none, though for electrons only narrowly without the gaps of over 5 eV, but those between two metals on one substrate didn't: they were 0.44 eV off against 0.38, though 70% of those measured at 0.2 eV or more had the right sign. The works were compared with those of 62 pairs, mostly from liquid drops on ceramics or glass and then raised by 28% (the median by which the solid metals' calculated surface energies exceed their liquids' measured surface tensions), and were 0.76 J/m² too high on average, most of all on nitrides, SiC and diamond, and their differences were worse than predicting none (1.04 against 0.54 J/m²). The dipole is unchecked. Where two metals' barriers were calculated to differ by 0.65 eV or more, the measured difference was typically a third of that, so a ranking of metals is the calculation's, and may not hold in real contacts. The 25 electron barriers that were calculated at 0.6 eV or less, with 1.5 eV or more for holes, were 0.5 eV too low on average. About a fifth of the library was added after this comparison: most of its magnets, ordered alloys and semimetals, every crystal of over 24 atoms, and those with Pr, Nd or a noble gas. Eleven electron barriers with those metals, seven of them Cr's, were then 0.77 eV off, or 0.43 without Cr on BN, which was 2.2 eV too low. Three more were stopped unfinished.", "properties": {"electron barrier": {"bar": "missed, with an error in a change of substrate of 0.63 eV, against a bar of 0.40 and 1.31 for predicting no change", "least_change_taken_as_resolved": "0.65 eV"}, "hole barrier": {"bar": "missed, with an error in a change of substrate of 0.80 eV, against a bar of 0.40 and 1.71 for predicting no change", "least_change_taken_as_resolved": "0.8 eV"}}, "failed": {"a barrier's change between two metals on one substrate": "an error of 0.44 eV, against a bar of 0.40 and 0.38 for predicting no change", "work of separation": "an error in a change of 1.04 J/m², against a bar of 0.45 and 0.54 for predicting no change"}}, "known_limit": "Against measurements of liquid metals on crystals with a gap, this method's works of separation did worse than predicting no change. They are those of ideal, clean faces, and can be many times the measured ones, above all on diamond, SiC and nitrides.", "warnings": ["Nothing tests how far the two crystals would react in time, or whether this interface could be grown. Other faces, endings or oxygen contents can give very different values."], "caution": "Some of these results are doubtful; see the notes after them.", "substrate": {"formula": "Sr3GeO", "space_group": "Pnma", "lattice_lengths_A": [7.117, 10.069, 7.128], "face": "(010)", "cells_in_the_ending": 1, "outer_planes_before_relaxing": "Sr₂O, Sr₂Ge₂ at 2.5 Å (the cut goes through a plane of Sr₄O₂, and leaves it partly filled, with Sr₂O)", "on_the_relaxed_bare_face": "each element's outermost atom lies at a depth of 0.0 Å for Sr, 0.2 Å for O and 2.9 Å for Ge", "hse06_gap_eV": 0.66, "r2scan_rvv10_gap_without_spin_orbit_coupling_eV": 0.51, "spin_orbit_coupling_included": true, "bare_ionisation_energy_eV": 2.39, "bare_electron_affinity_eV": 1.73}, "film": {"formula": "Sb2Te", "space_group": "P-3m1", "lattice_lengths_A": [4.316, 4.316, 17.768], "face": "(0001)", "cells_in_the_ending": 1, "outer_planes_before_relaxing": "Te, Sb at 1.7 Å", "on_the_relaxed_bare_face": "each element's outermost atom lies at a depth of 0.0 Å for Te and 1.7 Å for Sb", "note": "The lattice lengths are the unstrained crystal's, and the bare levels the strained film's.", "bare_work_function_eV": 4.1}, "fit": "10 cells of Sb₂Te(0001) on 3 of Sr₃GeO(010), with [1-100] along [001], in 152.2 Å² and 240 atoms; the film is strained by −1.1% and −4.6% in the plane and +4.6% along its normal", "values": {"electron_barrier_eV": 0.82, "hole_barrier_eV": -0.16, "work_of_separation_J_per_m2": 1.0, "shortest_distance_across_A": 3.25, "interface_dipole_eV": 1.55}, "standard_errors": {"electron_barrier_eV": 0.2, "hole_barrier_eV": 0.2, "interface_dipole_eV": 0.2}, "definitions": {"electron_barrier_eV": "The substrate's conduction edge less the Fermi level.", "hole_barrier_eV": "The Fermi level less the substrate's valence edge.", "work_of_separation_J_per_m2": "The energy to part the interface into two relaxed slabs, with the film still strained.", "shortest_distance_across_A": "The shortest distance between an atom of the substrate and one of the film.", "interface_dipole_eV": "How far joining raises the film's levels against the substrate's, from where a common vacuum level puts them.", "standard_errors": "Rough allowances for tied endings, a field in a slab, charge in r²SCAN's bands or a semimetal's gap on the k-mesh. They aren't statistical, and leave out the method's own error."}, "search": ["the learned potential PET-MAD, with D3's dispersion, relaxed 32 placings of 2 pairs of endings, and has a work of separation of 1.03 J/m² for this one", "Sr₃GeO ends, before relaxing and in one cell of its face, in Sr₂O, Sr₂Ge₂ at 2.5 Å (the cut goes through a plane of Sr₄O₂, and leaves it partly filled, with Sr₂O)", "Sb₂Te ends, before relaxing and in one cell of its face, in Te, Sb at 1.7 Å"], "other_endings": ["in the same DFT with Sb₂Te ending in Sb, Sb at 1.5 Å, which ranks 0.34 J/m² behind: electron barrier 0.81 eV, hole barrier −0.15 eV, dipole +1.56 eV and work of separation 0.66 J/m², with a bare work function of 4.09 eV for Sb₂Te and Sb–Sr nearest across (its joined cell's furthest atom, of Sr, moved 2.18 Å; less sure, for charge in r²SCAN's own bands, a negative barrier, states deep in a bare slab's gap, a rearranged joined cell and a rearranged bare slab)"], "bonding": "shortest distance across 3.25 Å (Te–Sr, the film's atom first); contacts within 1.17 times their covalent radii and 0.7 Å of both atoms' shortest: Te–Sr 11.2 per nm² at 3.25–3.83 Å, Sb–Sr 1.3 per nm² at 3.81–3.82 Å", "structure": {"cell_A": [[0.0, 7.128, 0.0], [-21.35, 0.0, 0.0], [0.0, 0.0, 57.6]], "symbols": "O Sr Sr Sr Sr Ge Ge Sr Sr O O Sr Sr Sr Sr Ge Ge Sr Sr O O Sr Sr Sr Sr Ge Ge Sr Sr O O Sr Sr Sr Sr Ge Ge Sr Sr O O Sr Sr Sr Sr Ge Ge Sr Sr O O Sr Sr Sr Sr Ge Ge Sr Sr O O Sr Sr Sr Sr Ge Ge Sr Sr O O Sr Sr Sr Sr Ge Ge Sr Sr O O Sr Sr Sr Sr Ge Ge Sr Sr O O Sr Sr Sr Sr Ge Ge Sr Sr O O Sr Sr Sr Sr Ge Ge Sr Sr O O Sr Sr Sr Sr Ge Ge Sr Sr O O Sr Sr Sr Sr Ge Ge Sr Sr O O Sr Sr Sr Sr Ge Ge Sr Sr O O Sr Sr Sr Sr Ge Ge Sr Sr O Sb Sb Sb Sb Te Sb Te Sb Te Sb Sb Sb Sb Te Sb Te Sb Te Sb Sb Sb Sb Te Sb Te Sb Te Sb Sb Sb Sb Te Sb Te Sb Te Sb Sb Sb Sb Te Sb Te Sb Te Sb Sb Sb Sb Te Sb Te Sb Te Sb Sb Sb Sb Te Sb Te Sb Te Sb Sb Sb Sb Te Sb Te Sb Te Sb Sb Sb Sb Te Sb Te Sb Te Sb Sb Sb Sb Te Sb Te Sb Te", "substrate_atoms": 150, "positions_from_the_learned_potential_A": [[-10.59, 3.91, 7.02], [-12.19, 5.38, 7.26], [-8.72, 5.0, 7.21], [-7.22, 0.61, 9.32], [-10.77, 2.79, 9.04], [-10.38, 6.9, 9.33], [-13.99, 3.67, 9.37], [-8.7, 5.11, 11.47], [-12.23, 5.51, 11.45], [-14.21, 0.05, 11.79], [-10.65, 3.51, 11.86], [-12.63, 2.0, 12.15], [-9.1, 1.58, 12.14], [-14.19, 6.72, 14.34], [-10.63, 3.97, 14.34], [-10.79, 0.03, 14.34], [-7.23, 3.54, 14.34], [-9.07, 1.61, 16.57], [-12.62, 1.95, 16.57], [-10.67, 3.56, 16.86], [-14.23, 0.0, 16.86], [-12.28, 5.52, 17.16], [-8.72, 5.17, 17.16], [-7.16, 0.41, 19.38], [-10.72, 3.16, 19.38], [-10.56, 7.1, 19.38], [-14.12, 3.59, 19.38], [-8.72, 5.17, 21.6], [-12.28, 5.52, 21.6], [-14.23, 0.0, 21.89], [-10.67, 3.56, 21.89], [-12.62, 1.95, 22.19], [-9.07, 1.61, 22.19], [-14.19, 6.72, 24.41], [-10.63, 3.97, 24.41], [-10.79, 0.03, 24.41], [-7.23, 3.54, 24.41], [-9.03, 1.63, 26.76], [-12.57, 1.87, 26.72], [-10.69, 3.55, 26.86], [-14.25, 7.08, 27.0], [-12.36, 5.39, 27.17], [-8.8, 5.15, 27.27], [-7.06, 0.2, 29.51], [-10.93, 3.12, 29.75], [-10.67, 0.04, 29.06], [-14.16, 3.46, 29.26], [-8.0, 3.3, 32.15], [-10.6, 6.12, 31.94], [-10.08, 3.96, 31.67], [-3.48, 3.91, 7.02], [-5.08, 5.38, 7.26], [-1.61, 5.0, 7.21], [-0.1, 0.61, 9.32], [-3.65, 2.79, 9.04], [-3.26, 6.9, 9.33], [-6.87, 3.67, 9.37], [-1.58, 5.11, 11.47], [-5.11, 5.51, 11.45], [-7.09, 0.05, 11.79], [-3.54, 3.51, 11.86], [-5.51, 2.0, 12.15], [-1.99, 1.58, 12.14], [-7.07, 6.72, 14.34], [-3.51, 3.97, 14.34], [-3.68, 0.03, 14.34], [-0.12, 3.54, 14.34], [-1.95, 1.61, 16.57], [-5.51, 1.95, 16.57], [-3.56, 3.56, 16.86], [-7.12, 0.0, 16.86], [-5.17, 5.52, 17.16], [-1.61, 5.17, 17.16], [-0.04, 0.41, 19.38], [-3.6, 3.16, 19.38], [-3.44, 7.1, 19.38], [-7.0, 3.59, 19.38], [-1.61, 5.17, 21.6], [-5.17, 5.52, 21.6], [-7.12, 0.0, 21.89], [-3.56, 3.56, 21.89], [-5.51, 1.95, 22.19], [-1.95, 1.61, 22.19], [-7.07, 6.72, 24.41], [-3.51, 3.97, 24.41], [-3.68, 0.03, 24.41], [-0.12, 3.54, 24.41], [-1.94, 1.67, 26.77], [-5.42, 1.89, 26.72], [-3.54, 3.59, 26.84], [-7.11, 7.05, 26.95], [-5.2, 5.41, 27.18], [-1.67, 5.22, 27.25], [-0.05, 0.34, 29.65], [-3.63, 3.3, 29.91], [-3.52, 0.07, 29.23], [-6.94, 3.4, 29.16], [-0.9, 3.99, 32.45], [-4.0, 6.3, 32.31], [-3.03, 4.31, 31.85], [-17.71, 3.91, 7.02], [-19.31, 5.38, 7.26], [-15.84, 5.0, 7.21], [-14.33, 0.61, 9.32], [-17.88, 2.79, 9.04], [-17.49, 6.9, 9.33], [-21.11, 3.67, 9.37], [-15.81, 5.11, 11.47], [-19.34, 5.51, 11.45], [-21.32, 0.05, 11.79], [-17.77, 3.51, 11.86], [-19.74, 2.0, 12.15], [-16.22, 1.58, 12.14], [-21.3, 6.72, 14.34], [-17.75, 3.97, 14.34], [-17.91, 0.03, 14.34], [-14.35, 3.54, 14.34], [-16.18, 1.61, 16.57], [-19.74, 1.95, 16.57], [-17.79, 3.56, 16.86], [0.0, 0.0, 16.86], [-19.4, 5.52, 17.16], [-15.84, 5.17, 17.16], [-14.28, 0.41, 19.38], [-17.84, 3.16, 19.38], [-17.67, 7.1, 19.38], [-21.23, 3.59, 19.38], [-15.84, 5.17, 21.6], [-19.4, 5.52, 21.6], [0.0, 0.0, 21.89], [-17.79, 3.56, 21.89], [-19.74, 1.95, 22.19], [-16.18, 1.61, 22.19], [-21.3, 6.72, 24.41], [-17.75, 3.97, 24.41], [-17.91, 0.03, 24.41], [-14.35, 3.54, 24.41], [-16.17, 1.67, 26.83], [-19.71, 1.97, 26.77], [-17.82, 3.61, 26.88], [-0.01, 0.01, 27.02], [-19.44, 5.51, 27.25], [-15.93, 5.19, 27.27], [-14.16, 0.2, 29.58], [-18.0, 3.29, 29.89], [-17.74, 0.1, 29.3], [-21.28, 3.6, 29.36], [-15.17, 3.26, 32.29], [-17.73, 6.21, 32.32], [-17.18, 4.1, 31.84], [-6.76, 3.1, 50.58], [-6.76, 0.69, 49.01], [-8.9, 1.84, 46.62], [-6.76, 2.99, 45.05], [-6.76, 0.67, 42.32], [-8.9, 1.84, 40.57], [-6.74, 3.01, 38.65], [-6.57, 0.52, 36.56], [-8.89, 1.74, 34.99], [-11.03, 3.1, 50.58], [-11.03, 0.69, 49.01], [-13.17, 1.84, 46.62], [-11.03, 2.99, 45.05], [-11.03, 0.67, 42.32], [-13.17, 1.84, 40.57], [-11.08, 3.0, 38.6], [-11.01, 0.54, 36.7], [-13.15, 1.7, 34.68], [-8.9, 6.66, 50.58], [-8.9, 4.25, 49.01], [-11.03, 5.4, 46.62], [-8.9, 6.56, 45.05], [-8.9, 4.23, 42.32], [-11.03, 5.4, 40.57], [-8.93, 6.58, 38.59], [-8.7, 4.15, 36.61], [-11.02, 5.26, 35.02], [-15.3, 3.1, 50.58], [-15.3, 0.69, 49.01], [-17.44, 1.84, 46.62], [-15.3, 2.99, 45.05], [-15.3, 0.67, 42.32], [-17.44, 1.84, 40.57], [-15.35, 2.98, 38.53], [-15.28, 0.66, 36.5], [-17.4, 1.7, 34.72], [-13.17, 6.66, 50.58], [-13.17, 4.25, 49.01], [-15.3, 5.4, 46.62], [-13.17, 6.56, 45.05], [-13.17, 4.23, 42.32], [-15.3, 5.4, 40.57], [-13.2, 6.52, 38.54], [-13.15, 4.07, 36.65], [-15.3, 5.37, 34.82], [-19.57, 3.1, 50.58], [-19.57, 0.69, 49.01], [-0.36, 1.84, 46.62], [-19.57, 2.99, 45.05], [-19.57, 0.67, 42.32], [-0.36, 1.84, 40.57], [-19.53, 2.95, 38.56], [-19.63, 0.55, 36.56], [-0.44, 1.62, 34.76], [-17.44, 6.66, 50.58], [-17.44, 4.25, 49.01], [-19.57, 5.4, 46.62], [-17.44, 6.56, 45.05], [-17.44, 4.23, 42.32], [-19.57, 5.4, 40.57], [-17.43, 6.54, 38.47], [-17.48, 4.15, 36.56], [-19.7, 5.25, 34.81], [-2.49, 3.1, 50.58], [-2.49, 0.69, 49.01], [-4.63, 1.84, 46.62], [-2.49, 2.99, 45.05], [-2.49, 0.67, 42.32], [-4.63, 1.84, 40.57], [-2.48, 2.98, 38.65], [-2.61, 0.53, 36.55], [-4.59, 1.71, 34.81], [-0.36, 6.66, 50.58], [-0.36, 4.25, 49.01], [-2.49, 5.4, 46.62], [-0.36, 6.56, 45.05], [-0.36, 4.23, 42.32], [-2.49, 5.4, 40.57], [-0.31, 6.53, 38.53], [-0.52, 4.05, 36.71], [-2.72, 5.12, 35.21], [-4.63, 6.66, 50.58], [-4.63, 4.25, 49.01], [-6.76, 5.4, 46.62], [-4.63, 6.56, 45.05], [-4.63, 4.23, 42.32], [-6.76, 5.4, 40.57], [-4.62, 6.52, 38.64], [-6.45, 5.17, 34.99], [-7.38, 6.56, 32.64]], "relaxed_positions_A": [[-10.59, 3.91, 7.02], [-12.19, 5.38, 7.26], [-8.72, 5.0, 7.21], [-7.22, 0.61, 9.32], [-10.77, 2.79, 9.04], [-10.38, 6.9, 9.33], [-13.99, 3.67, 9.37], [-8.7, 5.11, 11.47], [-12.23, 5.51, 11.45], [-14.21, 0.05, 11.79], [-10.65, 3.51, 11.86], [-12.63, 2.0, 12.15], [-9.1, 1.58, 12.14], [-14.19, 6.72, 14.34], [-10.63, 3.97, 14.34], [-10.79, 0.03, 14.34], [-7.23, 3.54, 14.34], [-9.07, 1.61, 16.57], [-12.62, 1.95, 16.57], [-10.67, 3.56, 16.86], [-14.23, 0.0, 16.86], [-12.28, 5.52, 17.16], [-8.72, 5.17, 17.16], [-7.16, 0.41, 19.38], [-10.72, 3.16, 19.38], [-10.56, 7.1, 19.38], [-14.12, 3.59, 19.38], [-8.72, 5.17, 21.6], [-12.28, 5.52, 21.6], [-14.23, 0.0, 21.89], [-10.67, 3.56, 21.89], [-12.62, 1.95, 22.19], [-9.07, 1.61, 22.19], [-14.19, 6.72, 24.41], [-10.63, 3.97, 24.41], [-10.79, 0.03, 24.41], [-7.23, 3.54, 24.41], [-8.96, 1.7, 26.74], [-12.49, 1.78, 26.69], [-10.7, 3.54, 26.86], [-14.27, 7.07, 26.97], [-12.45, 5.29, 27.12], [-8.89, 5.22, 27.18], [-7.05, 0.15, 29.48], [-10.89, 3.15, 29.71], [-10.72, 0.01, 29.02], [-14.2, 3.43, 29.19], [-7.98, 3.29, 32.09], [-10.62, 6.1, 31.93], [-10.07, 3.95, 31.67], [-3.48, 3.91, 7.02], [-5.08, 5.38, 7.26], [-1.61, 5.0, 7.21], [-0.1, 0.61, 9.32], [-3.65, 2.79, 9.04], [-3.26, 6.9, 9.33], [-6.87, 3.67, 9.37], [-1.58, 5.11, 11.47], [-5.11, 5.51, 11.45], [-7.09, 0.05, 11.79], [-3.54, 3.51, 11.86], [-5.51, 2.0, 12.15], [-1.99, 1.58, 12.14], [-7.07, 6.72, 14.34], [-3.51, 3.97, 14.34], [-3.68, 0.03, 14.34], [-0.12, 3.54, 14.34], [-1.95, 1.61, 16.57], [-5.51, 1.95, 16.57], [-3.56, 3.56, 16.86], [-7.12, 0.0, 16.86], [-5.17, 5.52, 17.16], [-1.61, 5.17, 17.16], [-0.04, 0.41, 19.38], [-3.6, 3.16, 19.38], [-3.44, 7.1, 19.38], [-7.0, 3.59, 19.38], [-1.61, 5.17, 21.6], [-5.17, 5.52, 21.6], [-7.12, 0.0, 21.89], [-3.56, 3.56, 21.89], [-5.51, 1.95, 22.19], [-1.95, 1.61, 22.19], [-7.07, 6.72, 24.41], [-3.51, 3.97, 24.41], [-3.68, 0.03, 24.41], [-0.12, 3.54, 24.41], [-1.85, 1.77, 26.77], [-5.35, 1.8, 26.71], [-3.56, 3.59, 26.86], [-7.13, 7.05, 26.93], [-5.3, 5.32, 27.11], [-1.77, 5.31, 27.22], [-0.02, 0.33, 29.6], [-3.69, 3.31, 29.84], [-3.59, 0.08, 29.16], [-7.04, 3.37, 29.06], [-0.97, 3.94, 32.36], [-4.04, 6.31, 32.24], [-3.1, 4.3, 31.8], [-17.71, 3.91, 7.02], [-19.31, 5.38, 7.26], [-15.84, 5.0, 7.21], [-14.33, 0.61, 9.32], [-17.88, 2.79, 9.04], [-17.49, 6.9, 9.33], [-21.11, 3.67, 9.37], [-15.81, 5.11, 11.47], [-19.34, 5.51, 11.45], [-21.32, 0.05, 11.79], [-17.77, 3.51, 11.86], [-19.74, 2.0, 12.15], [-16.22, 1.58, 12.14], [-21.3, 6.72, 14.34], [-17.75, 3.97, 14.34], [-17.91, 0.03, 14.34], [-14.35, 3.54, 14.34], [-16.18, 1.61, 16.57], [-19.74, 1.95, 16.57], [-17.79, 3.56, 16.86], [0.0, 0.0, 16.86], [-19.4, 5.52, 17.16], [-15.84, 5.17, 17.16], [-14.28, 0.41, 19.38], [-17.84, 3.16, 19.38], [-17.67, 7.1, 19.38], [-21.23, 3.59, 19.38], [-15.84, 5.17, 21.6], [-19.4, 5.52, 21.6], [0.0, 0.0, 21.89], [-17.79, 3.56, 21.89], [-19.74, 1.95, 22.19], [-16.18, 1.61, 22.19], [-21.3, 6.72, 24.41], [-17.75, 3.97, 24.41], [-17.91, 0.03, 24.41], [-14.35, 3.54, 24.41], [-16.1, 1.74, 26.79], [-19.62, 1.86, 26.74], [-17.83, 3.6, 26.88], [-0.01, 0.01, 27.02], [-19.54, 5.39, 27.21], [-16.03, 5.26, 27.22], [-14.2, 0.16, 29.5], [-17.99, 3.29, 29.85], [-17.77, 0.08, 29.22], [-21.33, 3.58, 29.3], [-15.16, 3.23, 32.26], [-17.72, 6.2, 32.27], [-17.15, 4.1, 31.81], [-6.75, 3.18, 50.61], [-6.75, 0.77, 49.04], [-8.89, 1.91, 46.65], [-6.75, 3.07, 45.08], [-6.75, 0.75, 42.35], [-8.89, 1.92, 40.6], [-6.72, 3.09, 38.71], [-6.55, 0.58, 36.53], [-8.85, 1.77, 34.99], [-11.02, 3.18, 50.61], [-11.02, 0.77, 49.04], [-13.16, 1.91, 46.65], [-11.02, 3.07, 45.08], [-11.02, 0.75, 42.35], [-13.16, 1.92, 40.6], [-11.06, 3.06, 38.62], [-10.97, 0.59, 36.75], [-13.1, 1.77, 34.78], [-8.88, 6.74, 50.61], [-8.88, 4.33, 49.04], [-11.02, 5.48, 46.65], [-8.89, 6.63, 45.08], [-8.89, 4.31, 42.35], [-11.02, 5.48, 40.6], [-8.88, 6.64, 38.61], [-8.67, 4.18, 36.61], [-10.96, 5.3, 35.06], [-15.29, 3.18, 50.61], [-15.29, 0.77, 49.04], [-17.43, 1.91, 46.65], [-15.29, 3.07, 45.08], [-15.29, 0.75, 42.35], [-17.43, 1.92, 40.6], [-15.34, 3.04, 38.52], [-15.29, 0.69, 36.48], [-17.39, 1.76, 34.7], [-13.15, 6.74, 50.61], [-13.15, 4.33, 49.04], [-15.29, 5.48, 46.65], [-13.16, 6.63, 45.08], [-13.16, 4.31, 42.35], [-15.29, 5.48, 40.6], [-13.2, 6.6, 38.55], [-13.12, 4.14, 36.67], [-15.26, 5.4, 34.79], [-19.56, 3.18, 50.61], [-19.56, 0.77, 49.04], [-0.35, 1.91, 46.65], [-19.56, 3.07, 45.08], [-19.56, 0.75, 42.35], [-0.35, 1.92, 40.6], [-19.51, 3.01, 38.54], [-19.62, 0.56, 36.56], [-0.45, 1.66, 34.8], [-17.42, 6.74, 50.61], [-17.42, 4.33, 49.04], [-19.56, 5.48, 46.65], [-17.43, 6.63, 45.08], [-17.43, 4.31, 42.35], [-19.56, 5.48, 40.6], [-17.43, 6.59, 38.47], [-17.47, 4.18, 36.54], [-19.69, 5.27, 34.82], [-2.48, 3.18, 50.61], [-2.48, 0.77, 49.04], [-4.62, 1.91, 46.65], [-2.48, 3.07, 45.08], [-2.48, 0.75, 42.35], [-4.62, 1.92, 40.6], [-2.48, 3.04, 38.68], [-2.63, 0.57, 36.52], [-4.59, 1.75, 34.75], [-0.34, 6.74, 50.61], [-0.34, 4.33, 49.04], [-2.48, 5.48, 46.65], [-0.35, 6.63, 45.08], [-0.35, 4.31, 42.35], [-2.48, 5.48, 40.6], [-0.32, 6.6, 38.52], [-0.53, 4.11, 36.72], [-2.68, 5.18, 35.16], [-4.61, 6.74, 50.61], [-4.61, 4.33, 49.04], [-6.75, 5.48, 46.65], [-4.62, 6.63, 45.08], [-4.62, 4.31, 42.35], [-6.75, 5.48, 40.6], [-4.61, 6.56, 38.63], [-6.43, 5.22, 34.99], [-7.42, 6.53, 32.64]], "largest_force_eV_per_A": 0.075}, "notes_on_the_results": {"warnings": ["Alone, the slab of Sr₃GeO has states deep in its gap, as a face that isn't fully reconstructed does. Its bare levels, the dipole and the work may therefore be far from a real surface's, and so may the line-up where the crystals hardly bond.", "The Fermi level has reached r²SCAN's own valence band, whose carriers hold it back, so the barriers are less sure. The edges are read just behind the relaxed atoms.", "A negative barrier's size isn't reliable, since the edges were corrected after the charge had settled, and the k-mesh misses the band's extremum. It means that there is little or no barrier, and that the other is about the gap.", "Sb₂Te has few states at its Fermi level, which its faces, strain or doping can therefore move, and it's calculated without spin–orbit coupling. On this k-mesh its slab shows a gap of 0.12 eV, within which that level is unsure, and the standard errors allow half of it.", "The joined cell has rearranged, moving an atom of Sr in Sr₃GeO by 2.1 Å and an atom of Sb in Sb₂Te by 2.6 Å, and another search could end elsewhere.", "The crystals have begun to react or mix, and the values include that. These atoms have lost at least half of their shortest bonds to their own crystal, and are bonded to the other: 1 Sb of Sb₂Te (from Te to Sr) and 1 Te of Sb₂Te (from Sb to Sr).", "Alone, the slab of Sr₃GeO has rearranged, moving an atom of Sr by 1.8 Å, much as in the joined cell. Its bare levels are that slab's, and the work is measured against it."]}, "run_times": ["structure search with the learned potential PET-MAD and D3 (240 atoms): 458 s on 16 vCPUs (AMD EPYC).", "r²SCAN+rVV10 potentials and edges of a bulk crystal in our DFT code (20 atoms): 9 s on 16 vCPUs (AMD EPYC).", "HSE06 band edges of a bulk crystal in our DFT code (20 atoms): 9 s on 60 vCPUs (AMD EPYC).", "r²SCAN+rVV10 relaxation of a slab in our DFT code, 4 runs (90 to 240 atoms): 118 to 2,920 s each on 16 vCPUs (Intel Xeon).", "r²SCAN+rVV10 single point of a slab in our DFT code, 2 runs (240 atoms): 797 to 1,372 s each on 60 vCPUs (AMD EPYC).", "r²SCAN+rVV10 relaxation of a slab in our DFT code, 2 runs (150 atoms): 1,687 to 4,697 s each on 16 vCPUs (Intel Xeon).", "r²SCAN+rVV10 single point of a slab in our DFT code (150 atoms): 1,362 s on 60 vCPUs (Intel Xeon).", "r²SCAN+rVV10 single point of a slab in our DFT code, 2 runs (90 atoms): 205 to 252 s each on 16 vCPUs (Intel Xeon)."]}